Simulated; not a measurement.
{"series": "Ordered monolayers: R–C≡CH → RCC* + ½ H₂; bare Pt(111); 5.00 molecules per nm²", "what_changes": "the tail", "about": "These values are gathered from the members' own records, and the series may have further members that aren't given here. A pair of members is compared in the methods that have both. The methods disagree on it if two put it in opposite orders, each by more than any stated margin, and it's otherwise too close to tell if one is within that margin. Signs are counted likewise. A percentage is null where the mean size is within the margin. Agreement between methods doesn't show that they're right.", "quantities": [{"quantity": "the energy of the equation, per molecule, in eV", "methods_and_checks": ["Plane-wave PAW DFT in VASP 6.6.1, at 0 K with no vibrations. rev-vdW-DF2 relaxed the structures, and r²SCAN+rVV10, optB88-vdW and BEEF-vdW are single points on those. These calculations missed our marks against measured monolayers, as their changes of work function are off by 69 to 87%, mostly too negative, and their energies are unchecked. A second, harder search of 55 random layers found a packing over 0.1 eV lower for 3 of them, by up to 0.3 eV (16%). It moved their changes of work function, which depend strongly on the packing, by about 0.14 eV (12%) on average, and by up to 1.6 eV."], "members": [{"member": "R = butyl", "rev-vdW-DF2": -1.51, "r²SCAN+rVV10": -1.78, "optB88-vdW": -1.48, "BEEF-vdW": -0.8}, {"member": "R = phenyl", "note": "One of the face's Pt has moved by 1.3 Å under the layer, and the values include that change of the face.", "rev-vdW-DF2": -1.66, "r²SCAN+rVV10": -1.97, "optB88-vdW": -1.68, "BEEF-vdW": -1.0}, {"member": "R = octyl", "rev-vdW-DF2": -1.83, "r²SCAN+rVV10": -2.12, "optB88-vdW": -1.95}, {"member": "R = dodecyl", "rev-vdW-DF2": -2.2, "r²SCAN+rVV10": -2.48, "optB88-vdW": -2.47, "BEEF-vdW": -1.3}, {"member": "R = octadecyl", "rev-vdW-DF2": -2.68, "r²SCAN+rVV10": -2.99, "optB88-vdW": -3.17, "BEEF-vdW": -1.57}]}, {"quantity": "the change of work function, in eV", "methods_and_checks": ["Plane-wave PAW DFT in VASP 6.6.1, at 0 K with no vibrations. rev-vdW-DF2 relaxed the structures, and r²SCAN+rVV10, optB88-vdW and BEEF-vdW are single points on those. These calculations missed our marks against measured monolayers, as their changes of work function are off by 69 to 87%, mostly too negative, and their energies are unchecked. A second, harder search of 55 random layers found a packing over 0.1 eV lower for 3 of them, by up to 0.3 eV (16%). It moved their changes of work function, which depend strongly on the packing, by about 0.14 eV (12%) on average, and by up to 1.6 eV."], "members": [{"member": "R = butyl", "rev-vdW-DF2": -2.3, "r²SCAN+rVV10": -2.31, "optB88-vdW": -2.25, "BEEF-vdW": -2.16}, {"member": "R = phenyl", "note": "One of the face's Pt has moved by 1.3 Å under the layer, and the values include that change of the face.", "rev-vdW-DF2": -2.53, "r²SCAN+rVV10": -2.56, "optB88-vdW": -2.5, "BEEF-vdW": -2.37}, {"member": "R = octyl", "rev-vdW-DF2": -2.29, "r²SCAN+rVV10": -2.3, "optB88-vdW": -2.24}, {"member": "R = dodecyl", "rev-vdW-DF2": -2.04, "r²SCAN+rVV10": -2.05, "optB88-vdW": -2.01, "BEEF-vdW": -1.9}, {"member": "R = octadecyl", "rev-vdW-DF2": -2.03, "r²SCAN+rVV10": -2.04, "optB88-vdW": -1.98, "BEEF-vdW": -1.9}]}]}